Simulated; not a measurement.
{"property": "structure and energy of a dislocation's core", "host": "BP", "host_structure": "zinc-blende", "dislocation": "90° Shockley partial", "burgers_vector": "1/6⟨112⟩, 1.85 Å long", "line": "⟨110⟩", "glide_plane": "{111}", "form": "glide set, with the double-period reconstruction", "series": "The 90° Shockley partial by host and by form, and the dislocations of BP.", "cell": "A periodic cell of 288 atoms, 6.4 Å long along the line, has two straight dislocations of opposite sign, joined by a ribbon of intrinsic stacking fault. Each lies 16 Å from the nearest other, and the cell was strained to cancel its mean stress, except along the line. The two cores are chemically unlike, and can carry opposite charges, which shifts each one's electrostatic potential.", "method": "Plane-wave PAW DFT, at 0 K, with no vibrations or spin–orbit coupling. Every run has a cutoff of 330 eV (the middle of its fade, and below the program's default for many elements) and Gaussian smearing of 0.01 eV. r²SCAN relaxed the structures, at its own lattice. The values in HSE06 and a dielectric-dependent r²SCAN hybrid (11.4% exact exchange, which is 1/ε∞ in r²SCAN) are single points on those. Each supercell's energy follows the DFT code's search for lower electronic states, magnetic ones included. Forces are under 0.005 eV/Å on a 1×1×2 k-mesh that is shifted by a quarter step. The final energies and bands are on Γ-centred meshes, of 1×1×6 in r²SCAN, and 1×1×4 in HSE06 and the dielectric-dependent r²SCAN hybrid.", "search": "Classical potentials, fitted to other crystals of this sort or to this one, relaxed 708 starts from elasticity, some after heating. DFT relaxed 3 of their low or well-known forms. The learned potential PET-MAD then relaxed 320 random leaps from the lowest, and DFT relaxed 1 of its other forms. Only neutral, stoichiometric cells of this period were tried.", "definition": "Energies are for each Å of one dislocation, as the mean of the two. The excess is over the same atoms in the perfect crystal, and depends on this cell. The core's energy is that less the array's anisotropic elastic energy and the fault's, such that a lone dipole of width d along x has 2 E_core + 2 K ln(d/b) + γd. So it depends on the choice of b as the core's radius. The excess volume is the cell's over the crystal's for the same atoms, at the crystal's length along the line. Forms are compared by the core's energy, with r²SCAN's elastic and fault energies in every method.", "known_errors": "This kind of calculation missed its check against measurements. Only 4 of 11 HSE06 level depths were within a factor of 1.5 (median error 61%), and those of partials in CdTe, ZnSe and GaN, which charge each other in these cells, were 680–850% too deep. r²SCAN matched 9 of 11 imaged forms, no better than guessing, missing AlN's edge and GaN's mixed core. Two spacings in CdTe were 1% and 11% too wide. Energies and bond lengths are unchecked. For the lowest forms of 12 partials and Lomer dislocations, a cell with 1.8 times the atoms changed the core's energy by 0.005 eV/Å (2%) on average, and the array's HSE06 gap by 0.05 eV (5%). Split and metallic cores can change several times as much. In 19 random cases, twice as many leaps from another seed found a lower form twice, by up to 0.015 eV/Å (4%), and once missed the first search's, by 0.07 eV/Å (12%). In 58 tests of r²SCAN, PBEsol and RPBE on small cells, these settings gave forces within 0.5% of those at 600 eV with the default cores.", "excess_energy_eV_per_ang": {"r²SCAN": 1.072, "HSE06": 1.082, "dielectric-dependent r²SCAN hybrid": 1.102}, "in_r²SCAN": {"core_energy_eV_per_ang": 0.336, "elastic_energy_eV_per_ang": 0.696, "prefactor_K_eV_per_ang": 0.336, "fault_energy_mJ_per_m2": 76, "excess_volume_ang3_per_ang": 1.0, "crystal": {"lattice_ang": {"a": 4.536}, "stiffness_GPa": {"C11": 362, "C12": 73, "C44": 198}}}, "forms": {"energy_over_r²SCAN's_lowest_form_eV_per_ang": {"glide set, with the double-period reconstruction": {"r²SCAN": 0.0, "HSE06": 0.0, "dielectric-dependent r²SCAN hybrid": 0.0}, "glide set, with the single-period reconstruction": {"r²SCAN": 0.093, "HSE06": 0.127, "dielectric-dependent r²SCAN hybrid": 0.118}}, "agreement": "No method puts another form more than 0.005 eV/Å below r²SCAN's lowest.", "starts_that_gave_no_form_of_their_own": {"glide set, unreconstructed": "It became like the form: glide set, with the single-period reconstruction."}}, "Kohn_Sham_levels": {"about": "In eV above the perfect crystal's valence edge, as the potential at the atoms farthest from the cores places it, and at the mesh's k-points. Each lowest_empty_level includes any fall that r²SCAN finds on a mesh with 3×3 points across the line, which catches valleys away from Γ. They include the shifts from the array's strain and its fault. Where has_gap is false, bands overlap or are partly filled. bands has up to four filled and four empty ones that reach into the gap (in a magnetic cell each is one spin's), each as its lowest and highest level, its filling, and at its end nearest mid-gap its shares within 2.3 bonds of the P core and the B core (where an even spread gives 0.11).", "r²SCAN": {"crystal's_gap": 1.42, "highest_filled_level": 0.19, "lowest_empty_level": 0.96, "has_gap": true}, "HSE06": {"crystal's_gap": 1.96, "highest_filled_level": 0.22, "lowest_empty_level": 1.48, "has_gap": true, "bands": [[-0.3, 0.12, 1.0, 0.02, 0.29], [-0.27, 0.22, 1.0, 0.02, 0.48], [1.51, 1.6, 0.0, 0.78, 0.0], [1.62, 1.9, 0.0, 0.81, 0.0], [1.82, 2.24, 0.0, 0.46, 0.02], [1.86, 2.4, 0.0, 0.51, 0.0]]}, "dielectric-dependent r²SCAN hybrid": {"crystal's_gap": 2.0, "highest_filled_level": 0.2, "lowest_empty_level": 1.51, "has_gap": true}}, "structure_in_r²SCAN": {"about": "z is along the line, and y normal to {111}. The atoms nearest to a core are given as element, x, y and z in Å from its middle, and Löwdin charge in e (less the cell's mean). Atoms count as bonded within 1.2 times the crystal's bond, and like ones that share no unlike neighbour within 1.22 times their covalent radii's sum and 1.4 bonds (1.5 if both lack a neighbour). A core is named after the element of most of its oddly bonded atoms.", "cell_ang": [[15.73, -15.78, 0.01], [17.59, 15.78, -0.02], [0.0, 0.0, 6.42]], "P core": {"period_ang": 6.42, "in_6.42_ang_of_line": {"rings_of_3_4_5_or_7_atoms": {"5": 4, "7": 8}, "atoms_without_their_four_usual_neighbours": {"P bonded to 3 B and 1 P": 4}}, "shortest_and_longest_bonds_ang": {"B–P": [1.91, 2.12], "P–P": [2.3, 2.3]}, "least_and_greatest_bond_angle_deg": [95, 133], "least_and_greatest_Voronoi_volume_percent_over_the_crystal's": [-6.6, 10.5], "electron's_potential_energy_around_it_over_the_far_atoms'_eV": -0.4, "atoms": ["B -0.48 -0.03 1.87 -0.62", "B 0.76 0.00 5.09 -0.63", "P -0.25 -0.85 3.68 0.57", "P 0.53 -0.85 0.45 0.57", "P 0.02 1.90 1.69 0.57", "P 0.25 1.94 4.91 0.58", "P -2.33 -0.68 1.59 0.66", "P -2.34 -0.84 4.65 0.55", "P 2.60 -0.68 4.79 0.66", "B -0.86 2.56 3.31 -0.58", "B -0.85 2.57 0.04 -0.59", "P 2.61 -0.83 1.44 0.55", "B 0.19 -2.73 0.12 -0.69", "B 0.10 -2.74 3.35 -0.68", "B -3.03 -0.01 6.34 -0.61", "B -3.22 0.00 3.16 -0.65", "B 2.04 2.54 1.62 -0.59", "B 3.30 0.00 3.13 -0.62", "B 2.12 2.64 4.83 -0.60", "P -2.81 1.96 6.40 0.61", "P -2.85 1.95 3.24 0.59", "B 3.50 0.00 6.36 -0.65", "P 1.03 -3.39 4.91 0.70", "P 1.03 -3.41 1.72 0.70", "B -2.50 -2.65 1.63 -0.67", "P 3.07 1.97 3.20 0.61", "P 3.11 1.97 0.02 0.60", "P -1.65 -3.33 0.04 0.68"]}, "B core": {"period_ang": 6.42, "in_6.42_ang_of_line": {"rings_of_3_4_5_or_7_atoms": {"5": 4, "7": 8}, "atoms_without_their_four_usual_neighbours": {"B bonded to 1 B and 3 P": 4}}, "shortest_and_longest_bonds_ang": {"B–P": [1.9, 2.1], "B–B": [1.84, 1.84]}, "least_and_greatest_bond_angle_deg": [92, 135], "least_and_greatest_Voronoi_volume_percent_over_the_crystal's": [-7.7, 8.8], "atoms": ["B 0.59 0.27 1.00 -0.54", "B -0.60 0.26 4.23 -0.54", "P 0.56 -0.49 2.90 0.62", "P -0.57 -0.52 6.10 0.61", "P -0.08 2.13 4.67 0.64", "P 0.06 2.15 1.45 0.64", "B -2.27 0.26 3.46 -0.56", "B 2.27 0.26 0.24 -0.56", "B -2.41 0.11 0.07 -0.64", "B 2.41 0.11 3.26 -0.64", "B 0.13 -2.45 3.12 -0.59", "B -0.12 -2.47 6.32 -0.58", "B -0.87 2.82 6.32 -0.68", "B -0.87 2.84 3.08 -0.66", "P -3.09 -0.52 1.76 0.60", "P 3.10 -0.52 4.96 0.60", "B 1.76 2.74 4.80 -0.66", "P 0.98 -3.11 4.78 0.60", "P 0.99 -3.11 1.51 0.59", "P 3.29 -0.53 1.67 0.67", "P -3.29 -0.54 4.89 0.66", "P 2.62 2.08 3.20 0.66", "P -2.63 2.09 0.01 0.65", "B 1.82 2.86 1.60 -0.68", "P 2.65 2.15 0.02 0.68", "P -2.65 2.15 3.22 0.67", "P -1.87 -3.09 3.21 0.58"]}}, "run_times": ["r²SCAN relaxations of a clean dipole's atoms and cell, in the DFT code, 3 runs (288 atoms): 371 to 608 s each on 8 vCPUs (AMD EPYC).", "r²SCAN band edges of a clean dipole, in the DFT code, 2 runs (288 atoms): 21 to 25 s each on 16 vCPUs (AMD EPYC).", "r²SCAN band edges of a clean dipole, in the DFT code (288 atoms): 13 s on one H200.", "r²SCAN single point of a clean dipole, with a search for lower electronic states, in the DFT code (288 atoms): 128 s on 16 vCPUs (AMD EPYC).", "HSE06 single point of a clean dipole, with a search for lower electronic states, in the DFT code (288 atoms): 19 s on one H200.", "dielectric-dependent r²SCAN hybrid single point of a clean dipole, with a search for lower electronic states, in the DFT code (288 atoms): 29 s on one H200.", "r²SCAN relaxations of the stacking fault alone, in the DFT code (12 atoms): 21 s on 8 vCPUs (AMD EPYC).", "a search for other forms of the cores, with the learned potential PET-MAD, 2 runs (288 atoms): 431 to 526 s each on 16 vCPUs (AMD EPYC, Intel Xeon).", "r²SCAN single point of the perfect supercell, with a search for lower electronic states, in the DFT code (288 atoms): 88 s on 16 vCPUs (AMD EPYC).", "HSE06 single point of the perfect supercell, with a search for lower electronic states, in the DFT code (288 atoms): 17 s on one H200.", "dielectric-dependent r²SCAN hybrid single point of the perfect supercell, with a search for lower electronic states, in the DFT code (288 atoms): 36 s on one H100."]}